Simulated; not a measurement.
{"material": "P-4m2 AlGaAs₂(100) [zincblende (110)] on Pca2₁ HfO₂(110)", "family": "junctions of semiconductors and insulators", "design": {"substrate": "HfO2 Pca2_1", "film": "AlGaAs2", "fit": 1}, "method": "One abrupt interface between two stoichiometric slabs in vacuum, at 0 K, with the film strained to the substrate. Indices are on the axes of each space group's standard setting. Each crystal was relaxed beforehand in r²SCAN+rVV10 in VASP. The learned potential PET-MAD ranked its faces and endings, and with D3 chose the arrangement, and but for magnetic metals and some other magnets set the film's thinning and inner displacements and each slab's far face, which DFT holds as they are. r²SCAN+rVV10 in our DFT code (PAW, 480 eV, dipole correction) relaxed up to 6 Å on each side of the interface, and the same atoms of each slab alone, for up to three pairs of endings. The values are those of the pair with the highest work of separation less the cost of its two cuts, which is the potential's less what the bare slabs gain in DFT. Band edges are those of the unstrained bulk crystals in HSE06, plus any spin–orbit shift from r²SCAN in VASP, lined up by the atoms' potentials in each slab's middle, and followed to the interface along any field there.", "check_against_measurements": {"summary": "The valence offsets were compared with published measurements on 103 pairs, whatever face was measured, and the conduction offsets on 40, many of them derived from measured gaps. They were 0.91 and 0.93 eV off (root mean square). Half of the valence offsets were within 0.38 eV, but 19 missed by over 1 eV, and the worst by 3.9 eV. Sorted afterwards, those with a face that is said to be made neutral by a partly filled plane, or with a warning of a field, did no better than predicting no change, and those with a gap of over 6 eV were about 1.2 eV off. The work and the dipole are unchecked. About a fifth of the library was added after this comparison: most of its magnets, ordered alloys and semimetals, every crystal of over 24 atoms, and those with Pr, Nd or a noble gas.", "properties": {"valence offset": {"bar": "missed, with a mean error in a change of 0.92 eV, against a bar of 0.35 and 1.76 for predicting no change", "least_change_taken_as_resolved": "0.95 eV"}, "conduction offset": {"bar": "missed, with a mean error in a change of 0.70 eV, against a bar of 0.35 and 1.42 for predicting no change", "least_change_taken_as_resolved": "0.95 eV"}}}, "warnings": ["Under this face, AlGaAs₂'s ordered cell has planes with unlike shares of Ga and Al, where a random alloy's are alike. So its bare levels and the values belong to this ordering and ending, and needn't be the alloy's.", "AlGaAs₂ is a small ordered cell, which stands for a crystal whose mixed atoms are usually disordered. Its gap and band edges may differ from a random one's by a few tenths of an eV.", "Nothing tests how far the two crystals would react in time, or whether this interface could be grown. Other faces, endings or oxygen contents can give very different values."], "substrate": {"formula": "HfO2", "space_group": "Pca2_1", "lattice_lengths_A": [5.223, 5.015, 5.037], "face": "(110)", "cells_in_the_ending": 1, "outer_planes_before_relaxing": "HfO₃, Hf at 0.4 Å, O at 0.9 Å, O at 1.3 Å", "on_the_relaxed_bare_face": "each element's outermost atom lies at a depth of 0.0 Å for O and 0.4 Å for Hf", "hse06_gap_eV": 6.04, "r2scan_rvv10_gap_without_spin_orbit_coupling_eV": 4.95, "spin_orbit_coupling_included": true, "bare_ionisation_energy_eV": 7.11, "bare_electron_affinity_eV": 1.07}, "film": {"formula": "AlGaAs2", "space_group": "P-4m2", "lattice_lengths_A": [3.996, 3.996, 5.672], "face": "(100)", "cells_in_the_ending": 1, "outer_planes_before_relaxing": "AlAs, GaAs at 2.0 Å", "on_the_relaxed_bare_face": "each element's outermost atom lies at a depth of 0.0 Å for As, 0.6 Å for Al and 2.1 Å for Ga", "note": "The lattice lengths are the unstrained crystal's, and the bare levels the strained film's.", "hse06_gap_eV": 1.75, "r2scan_rvv10_gap_without_spin_orbit_coupling_eV": 1.46, "spin_orbit_coupling_included": true, "bare_ionisation_energy_eV": 5.54, "bare_electron_affinity_eV": 3.79}, "fit": "3 cells of AlGaAs₂(100) on 2 of HfO₂(110), with [011] along [1-10], in 72.9 Å² and 192 atoms; the film is strained by +4.4% and +2.8% in the plane and −1.7% along its normal", "values": {"valence_offset_eV": 3.57, "conduction_offset_eV": -0.72, "work_of_separation_J_per_m2": 1.36, "shortest_distance_across_A": 1.78, "interface_dipole_eV": 2.01, "alignment": "straddling (type I), with the lower conduction edge in AlGaAs₂ and the higher valence edge in AlGaAs₂"}, "standard_errors": {}, "definitions": {"valence_offset_eV": "The film's valence edge less the substrate's.", "conduction_offset_eV": "The film's conduction edge less the substrate's.", "work_of_separation_J_per_m2": "The energy to part the interface into two relaxed slabs, with the film still strained.", "shortest_distance_across_A": "The shortest distance between an atom of the substrate and one of the film.", "interface_dipole_eV": "How far joining raises the film's levels against the substrate's, from where a common vacuum level puts them."}, "search": ["the learned potential PET-MAD, with D3's dispersion, relaxed 128 placings of 4 pairs of endings, and has a work of separation of 1.43 J/m² for this one", "HfO₂ ends, before relaxing and in one cell of its face, in HfO₃, Hf at 0.4 Å, O at 0.9 Å, O at 1.3 Å", "AlGaAs₂ ends, before relaxing and in one cell of its face, in AlAs, GaAs at 2.0 Å", "AlGaAs₂'s indices are on its ordered cell's axes, and its (100) is the (110) face of its parent zincblende"], "other_endings": ["in the same DFT with HfO₂ ending in O, Hf₂O at 0.6 Å, O₂ at 0.9 Å, HfO₃ at 2.4 Å, which ranks 0.19 J/m² behind: valence offset +3.44 eV, conduction offset −0.85 eV, dipole +1.81 eV and work of separation 1.30 J/m², with a bare ionisation energy of 7.18 eV for HfO₂ and Al–O nearest across (its joined cell's furthest atom, of O, moved 1.59 Å; less sure, for a rearranged joined cell and the start of a reaction or of mixing)", "in the same DFT with HfO₂ ending in O, Hf₂O at 0.6 Å, O₂ at 0.9 Å, HfO₃ at 2.4 Å and AlGaAs₂ ending in GaAs, AlAs at 2.0 Å, which ranks 0.55 J/m² behind: valence offset +3.60 eV, conduction offset −0.69 eV, dipole +2.06 eV and work of separation 0.93 J/m², with a bare ionisation energy of 7.18 eV for HfO₂, a bare ionisation energy of 5.63 eV for AlGaAs₂ and Ga–O nearest across (its joined cell's furthest atom, of O, moved 1.87 Å; less sure, for a rearranged joined cell and the start of a reaction or of mixing)"], "bonding": "shortest distance across 1.78 Å (Al–O, the film's atom first); contacts within 1.17 times their covalent radii and 0.7 Å of both atoms' shortest: Al–O 4.1 per nm² at 1.78–1.82 Å, As–Hf 4.1 per nm² at 2.76 Å", "structure": {"cell_A": [[0.0, 7.24, 0.0], [-10.074, 0.0, 0.0], [0.0, 0.0, 53.76]], "symbols": "O O O Hf Hf O O Hf Hf O O O O O O Hf Hf O O Hf Hf O O O O O O Hf Hf O O Hf Hf O O O O O O Hf Hf O O Hf Hf O O O O O O Hf Hf O O Hf Hf O O O O O O Hf Hf O O Hf Hf O O O O O O Hf Hf O O Hf Hf O O O O O O Hf Hf O O Hf Hf O O O O O O Hf Hf O O Hf Hf O O O O O O Hf Hf O O Hf Hf O O O Ga As Al As Ga As Al As Ga As Al As Ga As Al As Ga As Al As Ga As Al As Ga As Al As Ga As Al As Ga As Al As Ga As Al As Ga As Al As Ga As Al As Ga As Al As Ga As Al As Ga As Al As Ga As Al As Ga As Al As Ga As Al As", "substrate_atoms": 120, "positions_from_the_learned_potential_A": [[-3.82, 3.31, 6.65], [-1.64, 0.47, 6.68], [-1.22, 3.24, 6.82], [-5.0, 4.9, 7.09], [-5.1, 1.58, 7.13], [-4.19, 6.81, 7.17], [-1.77, 5.32, 7.98], [-2.51, 3.36, 8.4], [-2.5, 7.16, 8.42], [-3.76, 1.67, 8.75], [-4.29, 4.51, 8.85], [-1.22, 1.63, 8.86], [-3.78, 6.79, 10.23], [-1.81, 3.94, 10.27], [-1.26, 6.7, 10.37], [-5.02, 1.24, 10.54], [-5.06, 5.04, 10.69], [-4.33, 3.07, 11.13], [-1.82, 1.58, 11.58], [-2.52, 6.87, 12.08], [-2.52, 3.38, 12.21], [-3.78, 5.2, 12.36], [-4.34, 0.69, 12.43], [-1.26, 5.09, 12.47], [-3.78, 3.04, 13.87], [-1.82, 0.19, 13.91], [-1.26, 2.92, 13.98], [-5.03, 4.74, 14.13], [-5.03, 1.25, 14.26], [-4.34, 6.54, 14.76], [-1.82, 5.05, 15.2], [-2.52, 3.11, 15.7], [-2.52, 6.85, 15.83], [-3.78, 1.43, 15.98], [-4.34, 4.16, 16.05], [-1.26, 1.32, 16.09], [-3.78, 6.51, 17.49], [-1.82, 3.67, 17.53], [-1.26, 6.39, 17.6], [-5.03, 0.98, 17.75], [-5.03, 4.72, 17.87], [-4.33, 2.76, 18.35], [-1.83, 1.25, 18.79], [-2.54, 6.58, 19.31], [-2.53, 3.06, 19.36], [-3.78, 4.88, 19.58], [-4.35, 0.37, 19.75], [-1.28, 4.8, 19.66], [-3.73, 2.69, 21.07], [-1.64, 7.03, 21.09], [-1.17, 2.62, 21.02], [-4.98, 4.36, 21.45], [-5.08, 0.77, 21.62], [-4.12, 6.09, 22.01], [-1.62, 4.64, 22.6], [-2.43, 2.65, 22.68], [-2.4, 6.65, 22.95], [-3.65, 1.03, 23.08], [-4.03, 3.73, 23.38], [-1.15, 1.13, 23.23], [-8.86, 3.31, 6.65], [-6.67, 0.47, 6.68], [-6.25, 3.24, 6.82], [-10.04, 4.9, 7.09], [-0.06, 1.58, 7.13], [-9.23, 6.81, 7.17], [-6.81, 5.32, 7.98], [-7.55, 3.36, 8.4], [-7.53, 7.16, 8.42], [-8.8, 1.67, 8.75], [-9.32, 4.51, 8.85], [-6.26, 1.63, 8.86], [-8.82, 6.79, 10.23], [-6.85, 3.94, 10.27], [-6.3, 6.7, 10.37], [-10.05, 1.24, 10.54], [-0.02, 5.04, 10.69], [-9.37, 3.07, 11.13], [-6.86, 1.58, 11.58], [-7.55, 6.87, 12.08], [-7.55, 3.38, 12.21], [-8.81, 5.2, 12.36], [-9.38, 0.69, 12.43], [-6.29, 5.09, 12.47], [-8.81, 3.04, 13.87], [-6.86, 0.19, 13.91], [-6.29, 2.92, 13.98], [-10.07, 4.74, 14.13], [-10.07, 1.25, 14.26], [-9.38, 6.54, 14.76], [-6.86, 5.05, 15.2], [-7.55, 3.11, 15.7], [-7.55, 6.85, 15.83], [-8.81, 1.43, 15.98], [-9.38, 4.16, 16.05], [-6.29, 1.32, 16.09], [-8.81, 6.51, 17.49], [-6.86, 3.67, 17.53], [-6.29, 6.39, 17.6], [-10.07, 0.98, 17.75], [-10.07, 4.72, 17.87], [-9.37, 2.8, 18.42], [-6.78, 1.31, 18.93], [-7.52, 6.6, 19.34], [-7.58, 3.08, 19.46], [-8.81, 4.97, 19.55], [-9.23, 0.53, 19.7], [-6.28, 4.68, 19.8], [-8.78, 3.07, 21.3], [-6.82, 6.97, 21.23], [-6.24, 2.51, 21.56], [-0.09, 4.58, 21.26], [-9.93, 1.04, 21.54], [-9.41, 6.28, 21.99], [-6.61, 4.77, 22.66], [-7.57, 3.02, 23.12], [-7.73, 6.43, 23.14], [-8.42, 1.21, 22.89], [-8.92, 4.4, 23.86], [-6.07, 0.15, 23.78], [-3.42, 6.73, 46.45], [-2.42, 1.64, 47.11], [-3.18, 2.77, 45.05], [-2.32, 5.14, 44.97], [-3.19, 6.4, 42.99], [-2.34, 1.56, 43.02], [-3.18, 2.77, 41.04], [-2.32, 5.15, 41.04], [-3.19, 6.38, 39.08], [-2.34, 1.53, 39.08], [-3.18, 2.77, 37.11], [-2.32, 5.15, 37.11], [-3.19, 6.38, 35.15], [-2.34, 1.53, 35.15], [-3.18, 2.77, 33.19], [-2.32, 5.15, 33.19], [-3.19, 6.38, 31.22], [-2.34, 1.53, 31.22], [-3.13, 2.75, 29.17], [-2.33, 5.15, 29.3], [-3.06, 6.56, 27.4], [-2.41, 1.68, 27.04], [-3.92, 3.71, 25.13], [-2.18, 5.41, 25.43], [-6.78, 4.32, 46.45], [-5.77, 6.47, 47.11], [-6.53, 0.35, 45.05], [-5.68, 2.72, 44.97], [-6.54, 3.99, 42.99], [-5.7, 6.39, 43.02], [-6.53, 0.36, 41.04], [-5.68, 2.74, 41.04], [-6.54, 3.97, 39.08], [-5.7, 6.35, 39.08], [-6.53, 0.36, 37.11], [-5.68, 2.74, 37.11], [-6.54, 3.97, 35.15], [-5.7, 6.35, 35.15], [-6.53, 0.36, 33.19], [-5.68, 2.74, 33.19], [-6.54, 3.97, 31.22], [-5.7, 6.35, 31.22], [-6.55, 0.36, 29.25], [-5.65, 2.72, 29.3], [-6.68, 4.03, 27.5], [-5.56, 6.33, 27.36], [-6.35, 0.44, 25.5], [-6.13, 2.85, 25.5], [-0.06, 1.9, 46.45], [-9.13, 4.06, 47.11], [-9.89, 5.18, 45.05], [-9.03, 0.31, 44.97], [-9.9, 1.57, 42.99], [-9.06, 3.97, 43.02], [-9.89, 5.19, 41.04], [-9.04, 0.33, 41.04], [-9.9, 1.56, 39.08], [-9.05, 3.94, 39.08], [-9.89, 5.19, 37.11], [-9.04, 0.33, 37.11], [-9.9, 1.56, 35.15], [-9.05, 3.94, 35.15], [-9.89, 5.19, 33.19], [-9.04, 0.33, 33.19], [-9.9, 1.56, 31.22], [-9.05, 3.94, 31.22], [-9.94, 5.17, 29.28], [-9.07, 0.28, 29.27], [-9.99, 1.43, 27.26], [-9.13, 3.79, 27.4], [-9.74, 4.97, 25.38], [-8.81, 7.19, 25.63]], "relaxed_positions_A": [[-3.82, 3.31, 6.65], [-1.64, 0.47, 6.68], [-1.22, 3.24, 6.82], [-5.0, 4.9, 7.09], [-5.1, 1.58, 7.13], [-4.19, 6.81, 7.17], [-1.77, 5.32, 7.98], [-2.51, 3.36, 8.4], [-2.5, 7.16, 8.42], [-3.76, 1.67, 8.75], [-4.29, 4.51, 8.85], [-1.22, 1.63, 8.86], [-3.78, 6.79, 10.23], [-1.81, 3.94, 10.27], [-1.26, 6.7, 10.37], [-5.02, 1.24, 10.54], [-5.06, 5.04, 10.69], [-4.33, 3.07, 11.13], [-1.82, 1.58, 11.58], [-2.52, 6.87, 12.08], [-2.52, 3.38, 12.21], [-3.78, 5.2, 12.36], [-4.34, 0.69, 12.43], [-1.26, 5.09, 12.47], [-3.78, 3.04, 13.87], [-1.82, 0.19, 13.91], [-1.26, 2.92, 13.98], [-5.03, 4.74, 14.13], [-5.03, 1.25, 14.26], [-4.34, 6.54, 14.76], [-1.82, 5.05, 15.2], [-2.52, 3.11, 15.7], [-2.52, 6.85, 15.83], [-3.78, 1.43, 15.98], [-4.34, 4.16, 16.05], [-1.26, 1.32, 16.09], [-3.78, 6.51, 17.49], [-1.82, 3.67, 17.53], [-1.26, 6.39, 17.6], [-5.03, 0.98, 17.75], [-5.03, 4.72, 17.87], [-4.34, 2.76, 18.34], [-1.85, 1.25, 18.77], [-2.55, 6.58, 19.33], [-2.53, 3.06, 19.38], [-3.78, 4.88, 19.56], [-4.36, 0.37, 19.75], [-1.28, 4.79, 19.65], [-3.72, 2.71, 21.07], [-1.63, 7.01, 21.08], [-1.17, 2.61, 21.01], [-4.99, 4.35, 21.48], [-5.1, 0.75, 21.66], [-4.11, 6.08, 21.99], [-1.63, 4.64, 22.56], [-2.42, 2.66, 22.68], [-2.4, 6.65, 22.97], [-3.64, 1.03, 23.07], [-4.03, 3.7, 23.39], [-1.14, 1.12, 23.2], [-8.86, 3.31, 6.65], [-6.67, 0.47, 6.68], [-6.25, 3.24, 6.82], [-10.04, 4.9, 7.09], [-0.06, 1.58, 7.13], [-9.23, 6.81, 7.17], [-6.81, 5.32, 7.98], [-7.55, 3.36, 8.4], [-7.53, 7.16, 8.42], [-8.8, 1.67, 8.75], [-9.32, 4.51, 8.85], [-6.26, 1.63, 8.86], [-8.82, 6.79, 10.23], [-6.85, 3.94, 10.27], [-6.3, 6.7, 10.37], [-10.05, 1.24, 10.54], [-0.02, 5.04, 10.69], [-9.37, 3.07, 11.13], [-6.86, 1.58, 11.58], [-7.55, 6.87, 12.08], [-7.55, 3.38, 12.21], [-8.81, 5.2, 12.36], [-9.38, 0.69, 12.43], [-6.29, 5.09, 12.47], [-8.81, 3.04, 13.87], [-6.86, 0.19, 13.91], [-6.29, 2.92, 13.98], [-10.07, 4.74, 14.13], [-10.07, 1.25, 14.26], [-9.38, 6.54, 14.76], [-6.86, 5.05, 15.2], [-7.55, 3.11, 15.7], [-7.55, 6.85, 15.83], [-8.81, 1.43, 15.98], [-9.38, 4.16, 16.05], [-6.29, 1.32, 16.09], [-8.81, 6.51, 17.49], [-6.86, 3.67, 17.53], [-6.29, 6.39, 17.6], [-10.07, 0.98, 17.75], [-10.07, 4.72, 17.87], [-9.37, 2.79, 18.41], [-6.8, 1.31, 18.89], [-7.52, 6.59, 19.35], [-7.58, 3.07, 19.49], [-8.81, 4.97, 19.54], [-9.25, 0.52, 19.68], [-6.27, 4.66, 19.79], [-8.79, 3.06, 21.27], [-6.82, 6.96, 21.21], [-6.24, 2.51, 21.54], [-0.09, 4.58, 21.26], [-9.93, 1.03, 21.54], [-9.4, 6.27, 21.95], [-6.63, 4.76, 22.66], [-7.58, 3.02, 23.14], [-7.76, 6.43, 23.16], [-8.41, 1.2, 22.85], [-8.96, 4.36, 23.84], [-6.06, 0.16, 23.72], [-3.44, 6.75, 46.45], [-2.43, 1.66, 47.11], [-3.19, 2.78, 45.04], [-2.33, 5.15, 44.96], [-3.2, 6.42, 42.99], [-2.36, 1.57, 43.02], [-3.19, 2.79, 41.04], [-2.34, 5.17, 41.04], [-3.2, 6.4, 39.07], [-2.35, 1.54, 39.07], [-3.19, 2.79, 37.11], [-2.34, 5.17, 37.11], [-3.2, 6.4, 35.15], [-2.35, 1.54, 35.15], [-3.19, 2.79, 33.18], [-2.34, 5.17, 33.18], [-3.2, 6.4, 31.22], [-2.35, 1.54, 31.22], [-3.15, 2.77, 29.17], [-2.34, 5.19, 29.28], [-3.08, 6.56, 27.39], [-2.44, 1.71, 27.0], [-3.9, 3.63, 25.16], [-2.19, 5.39, 25.42], [-6.79, 4.33, 46.45], [-5.79, 6.49, 47.11], [-6.55, 0.37, 45.04], [-5.69, 2.74, 44.96], [-6.56, 4.0, 42.99], [-5.72, 6.4, 43.02], [-6.55, 0.37, 41.04], [-5.69, 2.75, 41.04], [-6.56, 3.98, 39.07], [-5.71, 6.37, 39.07], [-6.55, 0.37, 37.11], [-5.69, 2.75, 37.11], [-6.56, 3.98, 35.15], [-5.71, 6.37, 35.15], [-6.55, 0.37, 33.18], [-5.69, 2.75, 33.18], [-6.56, 3.98, 31.22], [-5.71, 6.37, 31.22], [-6.56, 0.36, 29.23], [-5.67, 2.73, 29.29], [-6.7, 4.03, 27.5], [-5.57, 6.32, 27.33], [-6.35, 0.42, 25.47], [-6.14, 2.84, 25.49], [-0.08, 1.92, 46.45], [-9.15, 4.07, 47.11], [-9.91, 5.2, 45.04], [-9.05, 0.33, 44.96], [-9.92, 1.59, 42.99], [-9.08, 3.99, 43.02], [-9.91, 5.2, 41.04], [-9.05, 0.34, 41.04], [-9.92, 1.57, 39.07], [-9.07, 3.96, 39.07], [-9.91, 5.2, 37.11], [-9.05, 0.34, 37.11], [-9.92, 1.57, 35.15], [-9.07, 3.96, 35.15], [-9.91, 5.2, 33.18], [-9.05, 0.34, 33.18], [-9.92, 1.57, 31.22], [-9.07, 3.96, 31.22], [-9.96, 5.18, 29.28], [-9.09, 0.3, 29.25], [-9.99, 1.45, 27.26], [-9.15, 3.8, 27.4], [-9.75, 4.97, 25.37], [-8.81, 7.18, 25.59]], "largest_force_eV_per_A": 0.019}, "run_times": ["structure search with the learned potential PET-MAD and D3 (192 atoms): 931 s on 16 vCPUs (AMD EPYC).", "r²SCAN+rVV10 potentials and edges of a bulk crystal in our DFT code, 2 runs (4 to 12 atoms): 7 to 10 s each on 16 vCPUs (Intel Xeon).", "HSE06 band edges of a bulk crystal in our DFT code, 2 runs (4 to 12 atoms): 9 to 11 s each on 16 vCPUs (AMD EPYC).", "r²SCAN+rVV10 relaxation of a slab in our DFT code, 7 runs (72 to 192 atoms): 49 to 982 s each on 16 vCPUs (AMD EPYC).", "r²SCAN+rVV10 single point of a slab in our DFT code, 7 runs (72 to 192 atoms): 48 to 369 s each on 16 vCPUs (AMD EPYC, Intel Xeon)."]}